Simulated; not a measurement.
{"property": "nucleation of a metal on a surface: a small cluster, flat against heaped", "metal": "Pt", "atoms": 3, "substrate": "Ta(110)", "series": ["Pt clusters on Ta(110), by the number of atoms", "Clusters of 3 atoms on Ta(110), by the metal", "Clusters of 3 Pt atoms, by the substrate"], "slab": "The slab was cut from the bulk crystal, and its lowest 48 atoms are held. Its cell has 96 atoms.", "method": "Plane-wave PAW DFT, with a dipole correction, a 3×3 k-mesh and 0.15 eV of Gaussian smearing, from which the energies are extrapolated to none. r²SCAN+rVV10 (cutoff 570 eV) chose the structures. RPBE (420 eV) and PBEsol (420 eV) relaxed those again wherever they give a value, with no wider search. Each of these has its own lattice constant. In the DFT code each final energy had a search for lower electronic states with collinear spins, which doesn't try every magnetic order. There is no spin–orbit, zero-point or thermal term, and no vibrations were calculated. The free atom is in each method's lowest state, which needn't be the real atom's.", "search": "The learned potentials PET-MAD-S v1.6.0 and PET-OMat-S v1.0.0 (with D3) relaxed 200 random, grown and altered starts, and any that split or came within 4.3 Å of its periodic image was dropped. r²SCAN+rVV10 at 450 eV on a 2×2 k-mesh shifted off Γ began to relax 9 of their low structures, and went on with 7, of which 2 had the full settings. A potential also chose some of the relaxations' steps, but every structure here ends on DFT's own forces (at most 0.06 eV/Å, or 0.08 in the other relaxed methods).", "definitions": "A cluster is heaped if an atom sits on top of others, or stands over 1.2 Å above one and clearly further from the slab, so an upright one counts. Any other is called flat, and can be tilted, puckered or even three-dimensional. Either may be a saddle. One under which a bond of the slab has parted counts apart, as reacted. Reactions, alloying and defects weren't searched for. But for their difference, the energies are of the lower of flat and heaped, and a positive binding is a gain.", "known_errors": "This method missed our own marks against measurements. In r²SCAN+rVV10, dimers' binding on metals had a median error of 47% (0.09 eV; always guessing the measured median gives 34%), too strong in 6 of 14, with the right sign in 10 of 11 changes over 0.1 eV. Lone atoms' binding, nearly all on metals, had a median error of 26% (0.53 eV; always guessing the measured median gives 15%), too strong in 21 of 26, with the right sign in 48 of 62 changes over 0.1 eV. Whether the flat cluster of six is the lower gave the observed wetting in 50 of 59 pairs, and wrongly said 'wets' in 9 and 'does not wet' in 0, while guessing that metals alone are wetted gets 50. No nitride, silica or passivated face was among these. A search of twice the effort from another seed, on 25 random pairs of this sort, ended over 0.1 eV lower for 8 of 129 structures and as much higher for 1 (by at most 1.2 eV, or 11% of that one's binding against free atoms). It found 6 forms that the first hadn't, and missed 3. With a denser mesh (and a metal one layer thicker) or a wider sheet, the binding per atom of 12 clusters of four against free atoms moved by at most 0.09 eV (2%). Heaped less flat moved by at most 0.11 eV (10% of its mean size), but for one case whose new search missed the lowest heap, by 2.0 eV.", "doubts": ["Some of these results are doubtful; see the notes after them."], "energies_eV": {"binding per atom, against lone adatoms": {"r²SCAN+rVV10": -0.05, "RPBE": -0.1, "PBEsol": -0.01}, "binding of the last atom, against a lone adatom": {"r²SCAN+rVV10": -0.03, "RPBE": -0.11, "PBEsol": 0.04}, "energy per atom over the bulk metal": {"r²SCAN+rVV10": -1.41, "RPBE": -1.59, "PBEsol": -1.23}, "binding per atom, against free atoms": {"r²SCAN+rVV10": 7.52, "RPBE": 6.42, "PBEsol": 7.65}}, "agreement_on_the_sign": {"binding per atom, against lone adatoms": "too close to tell, as a value is within 0.04 eV of zero"}, "forms_not_found": {"heaped": "Of the heaped structures that r²SCAN+rVV10 followed, 3 became flat."}, "structures_in_r²SCAN+rVV10": {"surface_cell_ang": [[11.41, -8.07], [7.61, 10.76]], "flat": {"shape": "a line", "raised_atoms": 0, "distances_between_neighbours_ang": [2.86, 2.86], "each_atom's_nearest_in_the_slab_ang": ["Ta 2.53, Ta 2.55, Ta 2.89, Ta 2.91", "Ta 2.56, Ta 2.57", "Ta 2.54, Ta 2.54, Ta 2.89, Ta 2.91"], "heights_over_the_clean_slab's_highest_atom_but_H_ang": [1.87, 1.92, 1.87], "largest_move_of_a_slab_atom_but_H_ang": 0.13, "bader_charge_e": -2.85, "atoms'_Hirshfeld_moments_muB": [0.0, 0.0, 0.0], "moment_of_the_cell_muB": 0.0, "work_function_eV": 4.78, "binding_within_the_cluster_lifted_off_and_frozen_eV": 4.16, "binding_of_that_frozen_cluster_to_the_slab_eV": 18.41, "distance_to_its_periodic_image_ang": 10.0, "atoms_from_its_middle_ang": ["Pt -2.86 -0.05 -0.02", "Pt 0.00 0.00 0.04", "Pt 2.86 0.05 -0.02"], "nearest_slab_atoms_ang": ["Ta -3.88 -1.43 -1.88", "Ta 3.91 1.42 -1.88", "Ta 1.84 -1.42 -1.83", "Ta -1.81 1.41 -1.83", "Ta -1.04 -1.42 -1.83", "Ta 1.07 1.40 -1.83", "Ta -4.69 1.32 -1.78", "Ta 4.72 -1.33 -1.79"]}}, "lone_adatom": {"binding_against_the_free_atom_eV": {"r²SCAN+rVV10": 7.58, "RPBE": 6.52, "PBEsol": 7.66}, "in_r²SCAN+rVV10": {"each_atom's_nearest_in_the_slab_ang": ["Ta 2.53, Ta 2.53, Ta 2.88, Ta 2.89"], "heights_over_the_clean_slab's_highest_atom_but_H_ang": [1.84], "largest_move_of_a_slab_atom_but_H_ang": 0.1, "bader_charge_e": -1.06, "atoms'_Hirshfeld_moments_muB": [0.0], "moment_of_the_cell_muB": 0.0, "work_function_eV": 4.88}}, "free_atom's_unpaired_electrons": {"r²SCAN+rVV10": 2.0, "RPBE": 2.0, "PBEsol": 2.0}, "bulk_metal_cohesive_energy_eV": {"r²SCAN+rVV10": 6.11, "RPBE": 4.83, "PBEsol": 6.41}, "clean_slab_in_r²SCAN+rVV10": {"work_function_eV": 4.99}, "other_runs": "Those of the lone adatom, the clean slab and the other references are in this pair's record of two atoms, and each smaller cluster's in its own.", "notes_on_the_results": {"doubts": ["The program questioned the state or energy of the free atom in PBEsol (fractionally_occupied_shell)."]}, "run_times": ["search for a cluster's structures on the learned potential PET-MAD-S v1.6.0 (99 atoms): 320 s on 8 vCPUs (AMD EPYC).", "search for a cluster's structures on the learned potential PET-OMat-S v1.0.0 (99 atoms): 355 s on 8 vCPUs (AMD EPYC).", "r²SCAN+rVV10 points of a first look at a cluster (first steps chosen on PET-MAD-S v1.6.0, corrected to them), in the DFT code, 6 runs (99 atoms): 372 to 990 s each on 8 vCPUs (AMD EPYC, Intel Xeon).", "r²SCAN+rVV10 points of a first look at a cluster (first steps chosen on PET-OMat-S v1.0.0, corrected to them), in the DFT code, 3 runs (99 atoms): 370 to 978 s each on 8 vCPUs (AMD EPYC, Intel Xeon).", "r²SCAN+rVV10 points that relax a cluster (first steps chosen on PET-OMat-S v1.0.0, corrected to them), in the DFT code, 3 runs (99 atoms): 707 to 1,883 s each on 8 vCPUs (AMD EPYC, Intel Xeon).", "r²SCAN+rVV10 points that relax a cluster (first steps chosen on PET-MAD-S v1.6.0, corrected to them), in the DFT code, 2 runs (99 atoms): 463 to 601 s each on 8 vCPUs (AMD EPYC).", "relaxation of a cluster on the slab, with no result as it ran out of memory: 1,727 s on 8 vCPUs (Intel Xeon).", "r²SCAN+rVV10 points that relax a cluster (first steps chosen on PET-MAD-S v1.6.0, corrected to them), in the DFT code (99 atoms): 3,604 s on 16 vCPUs (Intel Xeon).", "r²SCAN+rVV10 points that relax a cluster, with the search for lower states (first steps chosen on PET-OMat-S v1.0.0, corrected to them), in the DFT code (99 atoms): 4,019 s on 32 vCPUs (AMD EPYC 9755).", "r²SCAN+rVV10 points that relax a cluster, with the search for lower states (first steps chosen on PET-MAD-S v1.6.0, corrected to them), in the DFT code (99 atoms): 2,117 s on 32 vCPUs (AMD EPYC).", "r²SCAN+rVV10 points that relax a cluster, with the search for lower states, in the DFT code (99 atoms): 5,751 s on 32 vCPUs (AMD EPYC 9755).", "RPBE points that relax a cluster, with the search for lower states (first steps chosen on PET-OMat-S v1.0.0, corrected to them), in the DFT code (99 atoms): 785 s on 32 vCPUs (Intel Xeon).", "PBEsol points that relax a cluster, with the search for lower states (first steps chosen on PET-OMat-S v1.0.0, corrected to them), in the DFT code (99 atoms): 930 s on 32 vCPUs (AMD EPYC 9755).", "r²SCAN+rVV10 single points of a cluster lifted off its slab, with the search for lower states, in the DFT code (3 atoms): 1,280 s on 8 vCPUs (Intel Xeon)."]}